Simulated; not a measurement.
{"material": "I-42d CuAlS₂(101) on F-43m YPtSb(110)", "family": "junctions of semiconductors and insulators", "design": {"substrate": "YPtSb", "film": "CuAlS2", "fit": 1}, "method": "One abrupt interface between two stoichiometric slabs in vacuum, at 0 K, with the film strained to the substrate. Indices are on the axes of each space group's standard setting. Each crystal was relaxed beforehand in r²SCAN+rVV10 in VASP. The learned potential PET-MAD ranked its faces and endings, and with D3 chose the arrangement, and but for magnetic metals and some other magnets set the film's thinning and inner displacements and each slab's far face, which DFT holds as they are. r²SCAN+rVV10 in our DFT code (PAW, 480 eV, dipole correction) relaxed up to 6 Å on each side of the interface, and the same atoms of each slab alone, for up to three pairs of endings. The values are those of the pair with the highest work of separation less the cost of its two cuts, which is the potential's less what the bare slabs gain in DFT. Band edges are those of the unstrained bulk crystals in HSE06, plus any spin–orbit shift from r²SCAN in VASP, lined up by the atoms' potentials in each slab's middle, and followed to the interface along any field there.", "check_against_measurements": {"summary": "The valence offsets were compared with published measurements on 103 pairs, whatever face was measured, and the conduction offsets on 40, many of them derived from measured gaps. They were 0.91 and 0.93 eV off (root mean square). Half of the valence offsets were within 0.38 eV, but 19 missed by over 1 eV, and the worst by 3.9 eV. Sorted afterwards, those with a face that is said to be made neutral by a partly filled plane, or with a warning of a field, did no better than predicting no change, and those with a gap of over 6 eV were about 1.2 eV off. The work and the dipole are unchecked. About a fifth of the library was added after this comparison: most of its magnets, ordered alloys and semimetals, every crystal of over 24 atoms, and those with Pr, Nd or a noble gas.", "properties": {"valence offset": {"bar": "missed, with a mean error in a change of 0.92 eV, against a bar of 0.35 and 1.76 for predicting no change", "least_change_taken_as_resolved": "0.95 eV"}, "conduction offset": {"bar": "missed, with a mean error in a change of 0.70 eV, against a bar of 0.35 and 1.42 for predicting no change", "least_change_taken_as_resolved": "0.95 eV"}}}, "known_limit": "Our DFT code often warns that a k-mesh, which is shifted off Γ, lacks the crystal's symmetry. For 107 bulk crystals with that warning, the HSE06 gaps were within 0.1 eV of VASP's. Its effect on the slabs is untested.", "warnings": ["Nothing tests how far the two crystals would react in time, or whether this interface could be grown. Other faces, endings or oxygen contents can give very different values."], "substrate": {"formula": "YPtSb", "space_group": "F-43m", "lattice_lengths_A": [6.566, 6.566, 6.566], "face": "(110)", "cells_in_the_ending": 1, "outer_planes_before_relaxing": "YPtSb, YPtSb at 2.3 Å", "on_the_relaxed_bare_face": "each element's outermost atom lies at a depth of 0.0 Å for Sb, 0.1 Å for Y and 0.3 Å for Pt", "hse06_gap_eV": 0.64, "r2scan_rvv10_gap_without_spin_orbit_coupling_eV": 0.53, "spin_orbit_coupling_included": true, "bare_ionisation_energy_eV": 3.65, "bare_electron_affinity_eV": 3.0}, "film": {"formula": "CuAlS2", "space_group": "I-42d", "lattice_lengths_A": [5.277, 5.277, 10.446], "face": "(101)", "cells_in_the_ending": 1, "outer_planes_before_relaxing": "S, Al at 0.6 Å, S at 1.1 Å, Al at 1.7 Å", "on_the_relaxed_bare_face": "each element's outermost atom lies at a depth of 0.0 Å for S, 1.2 Å for Al and 2.8 Å for Cu", "note": "The lattice lengths are the unstrained crystal's, and the bare levels the strained film's.", "hse06_gap_eV": 3.14, "r2scan_rvv10_gap_without_spin_orbit_coupling_eV": 2.24, "spin_orbit_coupling_included": true, "bare_ionisation_energy_eV": 6.58, "bare_electron_affinity_eV": 3.44}, "fit": "3 cells of CuAlS₂(101) on 3 of YPtSb(110), with [11-1] along [001], in 91.4 Å² and 186 atoms; the film is strained by +2.3% and −3.5% in the plane and +0.9% along its normal", "values": {"valence_offset_eV": -1.62, "conduction_offset_eV": 0.87, "work_of_separation_J_per_m2": 1.15, "shortest_distance_across_A": 2.44, "interface_dipole_eV": 1.31, "alignment": "straddling (type I), with the lower conduction edge in YPtSb and the higher valence edge in YPtSb"}, "standard_errors": {"work_of_separation_J_per_m2": 0.01, "valence_offset_eV": 0.07, "conduction_offset_eV": 0.07, "interface_dipole_eV": 0.25, "shortest_distance_across_A": 0.03}, "definitions": {"valence_offset_eV": "The film's valence edge less the substrate's.", "conduction_offset_eV": "The film's conduction edge less the substrate's.", "work_of_separation_J_per_m2": "The energy to part the interface into two relaxed slabs, with the film still strained.", "shortest_distance_across_A": "The shortest distance between an atom of the substrate and one of the film.", "interface_dipole_eV": "How far joining raises the film's levels against the substrate's, from where a common vacuum level puts them.", "standard_errors": "Rough allowances for tied endings, a field in a slab, charge in r²SCAN's bands or a semimetal's gap on the k-mesh. They aren't statistical, and leave out the method's own error."}, "search": ["the learned potential PET-MAD, with D3's dispersion, relaxed 32 placings of 2 pairs of endings, and has a work of separation of 1.21 J/m² for this one", "YPtSb ends, before relaxing and in one cell of its face, in YPtSb, YPtSb at 2.3 Å", "CuAlS₂ ends, before relaxing and in one cell of its face, in S, Al at 0.6 Å, S at 1.1 Å, Al at 1.7 Å"], "other_endings": ["in the same DFT with CuAlS₂ ending in Cu, S at 0.6 Å, Cu at 1.2 Å, S at 1.8 Å, which ranks 0.01 J/m² behind: valence offset −1.76 eV, conduction offset +0.73 eV, dipole +0.80 eV and work of separation 1.16 J/m², with a bare ionisation energy of 6.21 eV for CuAlS₂ and S–Pt nearest across (its joined cell's furthest atom, of Cu, moved 2.09 Å; less sure, for a rearranged joined cell and the start of a reaction or of mixing)", "another pair of endings ties with the first, in this ranking or in the potential's alone, so its values could have come first"], "bonding": "shortest distance across 2.44 Å (S–Pt, the film's atom first); contacts within 1.17 times their covalent radii and 0.7 Å of both atoms' shortest: S–Pt 2.2 per nm² at 2.44–2.71 Å, Al–Pt 2.2 per nm² at 2.45–2.53 Å, S–Y 6.6 per nm² at 2.83–3.11 Å, Al–Sb 1.1 per nm² at 2.85 Å, Al–Y 1.1 per nm² at 3.48 Å", "structure": {"cell_A": [[0.0, 6.566, 0.0], [-13.928, 0.0, 0.0], [0.0, 0.0, 56.0]], "symbols": "Y Pt Sb Y Pt Sb Y Pt Sb Y Pt Sb Y Pt Sb Y Pt Sb Y Pt Sb Y Pt Sb Y Pt Sb Y Pt Sb Y Pt Sb Y Pt Sb Y Pt Sb Y Pt Sb Y Pt Sb Y Pt Sb Y Pt Sb Y Pt Sb Y Pt Sb Y Pt Sb Y Pt Sb Y Pt Sb Y Pt Sb Y Pt Sb Y Pt Sb Y Pt Sb Y Pt Sb Y Pt Sb Y Pt Sb Y Pt Sb Cu S Cu S Al S Al S Cu S Cu S Al S Al S Cu S Cu S Al S Al S Cu S Cu S Al S Al S Cu S Cu S Al S Al S Cu S Cu S Al S Al S Cu S Cu S Al S Al S Cu S Cu S Al S Al S Cu S Cu S Al S Al S Cu S Cu S Al S Al S Cu S Cu S Al S Al S Cu S Cu S Al S Al S", "substrate_atoms": 90, "positions_from_the_learned_potential_A": [[-6.96, 3.27, 7.68], [-9.28, 4.96, 7.87], [-6.96, 6.56, 7.58], [-9.28, 0.02, 10.0], [-6.97, 1.68, 9.98], [-9.29, 3.27, 10.01], [-6.96, 3.28, 12.32], [-9.28, 4.92, 12.32], [-6.96, 0.0, 12.32], [-9.28, 6.57, 14.64], [-6.96, 1.64, 14.64], [-9.28, 3.28, 14.64], [-6.96, 3.28, 16.96], [-9.28, 4.92, 16.96], [-6.96, 0.0, 16.96], [-9.28, 0.0, 19.28], [-6.96, 1.64, 19.28], [-9.28, 3.28, 19.28], [-6.96, 3.28, 21.6], [-9.28, 4.92, 21.6], [-6.96, 6.57, 21.6], [-9.28, 0.0, 23.92], [-6.96, 1.64, 23.92], [-9.28, 3.28, 23.92], [-6.95, 3.35, 26.23], [-9.28, 4.99, 26.33], [-6.96, 0.02, 26.26], [-9.18, 6.35, 28.9], [-7.08, 1.71, 28.42], [-9.39, 3.19, 28.48], [-2.32, 3.27, 7.68], [-4.64, 4.96, 7.87], [-2.32, 6.56, 7.58], [-4.64, 0.02, 10.0], [-2.32, 1.68, 9.98], [-4.64, 3.27, 10.01], [-2.32, 3.28, 12.32], [-4.64, 4.92, 12.32], [-2.32, 0.0, 12.32], [-4.64, 6.57, 14.64], [-2.32, 1.64, 14.64], [-4.64, 3.28, 14.64], [-2.32, 3.28, 16.96], [-4.64, 4.92, 16.96], [-2.32, 0.0, 16.96], [-4.64, 0.0, 19.28], [-2.32, 1.64, 19.28], [-4.64, 3.28, 19.28], [-2.32, 3.28, 21.6], [-4.64, 4.92, 21.6], [-2.32, 6.57, 21.6], [-4.64, 0.0, 23.92], [-2.32, 1.64, 23.92], [-4.64, 3.28, 23.92], [-2.35, 3.35, 26.14], [-4.67, 5.05, 26.42], [-2.34, 6.55, 26.19], [-4.82, 0.06, 28.85], [-2.38, 1.62, 28.26], [-4.44, 3.32, 28.58], [-11.6, 3.27, 7.68], [-13.93, 4.96, 7.87], [-11.61, 6.56, 7.58], [-13.93, 0.02, 10.0], [-11.61, 1.68, 9.98], [-0.0, 3.27, 10.01], [-11.61, 3.28, 12.32], [0.0, 4.92, 12.32], [-11.61, 0.0, 12.32], [0.0, 6.57, 14.64], [-11.61, 1.64, 14.64], [0.0, 3.28, 14.64], [-11.61, 3.28, 16.96], [0.0, 4.92, 16.96], [-11.61, 0.0, 16.96], [0.0, 0.0, 19.28], [-11.61, 1.64, 19.28], [0.0, 3.28, 19.28], [-11.61, 3.28, 21.6], [0.0, 4.92, 21.6], [-11.61, 6.57, 21.6], [0.0, 0.0, 23.92], [-11.61, 1.64, 23.92], [0.0, 3.28, 23.92], [-11.59, 3.26, 26.24], [-13.9, 4.93, 26.19], [-11.59, 6.56, 26.34], [-0.13, 6.35, 28.6], [-11.68, 1.43, 28.68], [-0.08, 3.16, 28.34], [-0.48, 6.17, 47.83], [-13.59, 1.47, 48.42], [-1.35, 2.16, 47.18], [-10.64, 0.09, 46.88], [-12.56, 1.29, 46.46], [-2.75, 1.23, 45.73], [-13.85, 4.62, 45.14], [-13.37, 0.2, 44.61], [-1.32, 1.34, 43.95], [-10.14, 5.7, 43.39], [-12.02, 0.27, 42.76], [-2.26, 0.24, 42.16], [-13.42, 3.53, 41.59], [-12.94, 5.68, 41.01], [-0.86, 0.25, 40.39], [-0.4, 2.4, 39.86], [-11.54, 5.75, 39.19], [-1.8, 5.74, 38.64], [-12.96, 2.5, 38.01], [-12.48, 4.66, 37.41], [-0.43, 5.76, 36.84], [-13.88, 1.34, 36.25], [-1.8, 2.46, 35.65], [-10.64, 0.28, 35.07], [-12.56, 1.35, 34.34], [-2.76, 1.3, 33.96], [-0.03, 4.5, 33.2], [-13.5, 0.12, 32.6], [-1.48, 1.26, 32.12], [-10.08, 5.87, 31.56], [-11.91, 0.49, 31.01], [-2.33, 6.55, 30.35], [-5.13, 3.98, 47.83], [-4.3, 5.84, 48.42], [-5.99, 6.53, 47.18], [-1.36, 4.47, 46.88], [-3.27, 5.67, 46.46], [-7.4, 5.61, 45.73], [-4.57, 2.43, 45.14], [-4.09, 4.58, 44.61], [-5.96, 5.72, 43.95], [-0.85, 3.51, 43.39], [-2.74, 4.65, 42.76], [-6.9, 4.62, 42.16], [-4.13, 1.34, 41.59], [-3.66, 3.49, 41.01], [-5.5, 4.63, 40.39], [-5.04, 0.22, 39.86], [-2.26, 3.56, 39.19], [-6.44, 3.55, 38.64], [-3.68, 0.31, 38.01], [-3.2, 2.47, 37.41], [-5.08, 3.57, 36.84], [-4.6, 5.71, 36.25], [-6.43, 0.32, 35.68], [-1.32, 4.6, 35.1], [-3.2, 5.69, 34.46], [-7.41, 5.83, 33.97], [-4.59, 2.52, 33.32], [-4.26, 4.7, 32.72], [-6.06, 5.98, 32.2], [-1.15, 3.38, 31.56], [-3.05, 4.34, 30.85], [-6.91, 5.11, 30.33], [-9.77, 1.79, 47.83], [-8.94, 3.65, 48.42], [-10.63, 4.34, 47.18], [-6.0, 2.28, 46.88], [-7.92, 3.48, 46.46], [-12.04, 3.42, 45.73], [-9.21, 0.24, 45.14], [-8.73, 2.39, 44.61], [-10.6, 3.53, 43.95], [-5.49, 1.32, 43.39], [-7.38, 2.46, 42.76], [-11.54, 2.43, 42.16], [-8.78, 5.72, 41.59], [-8.3, 1.3, 41.01], [-10.14, 2.44, 40.39], [-9.68, 4.59, 39.86], [-6.9, 1.37, 39.19], [-11.08, 1.36, 38.64], [-8.32, 4.68, 38.01], [-7.84, 0.28, 37.41], [-9.72, 1.38, 36.84], [-9.24, 3.53, 36.25], [-11.09, 4.68, 35.64], [-6.0, 2.46, 35.11], [-7.87, 3.61, 34.42], [-11.95, 3.56, 33.87], [-9.17, 0.54, 33.27], [-8.58, 2.6, 32.49], [-10.48, 3.7, 32.12], [-5.43, 1.45, 31.5], [-7.18, 2.78, 30.61], [-11.92, 2.71, 30.76]], "relaxed_positions_A": [[-6.96, 3.27, 7.68], [-9.28, 4.96, 7.87], [-6.96, 6.56, 7.58], [-9.28, 0.02, 10.0], [-6.97, 1.68, 9.98], [-9.29, 3.27, 10.01], [-6.96, 3.28, 12.32], [-9.28, 4.92, 12.32], [-6.96, 0.0, 12.32], [-9.28, 6.57, 14.64], [-6.96, 1.64, 14.64], [-9.28, 3.28, 14.64], [-6.96, 3.28, 16.96], [-9.28, 4.92, 16.96], [-6.96, 0.0, 16.96], [-9.28, 0.0, 19.28], [-6.96, 1.64, 19.28], [-9.28, 3.28, 19.28], [-6.96, 3.28, 21.6], [-9.28, 4.92, 21.6], [-6.96, 6.57, 21.6], [-9.28, 0.0, 23.92], [-6.96, 1.64, 23.92], [-9.28, 3.28, 23.92], [-6.95, 3.31, 26.25], [-9.28, 4.97, 26.29], [-6.97, 0.0, 26.29], [-9.2, 6.28, 28.89], [-7.0, 1.73, 28.46], [-9.39, 3.13, 28.5], [-2.32, 3.27, 7.68], [-4.64, 4.96, 7.87], [-2.32, 6.56, 7.58], [-4.64, 0.02, 10.0], [-2.32, 1.68, 9.98], [-4.64, 3.27, 10.01], [-2.32, 3.28, 12.32], [-4.64, 4.92, 12.32], [-2.32, 0.0, 12.32], [-4.64, 6.57, 14.64], [-2.32, 1.64, 14.64], [-4.64, 3.28, 14.64], [-2.32, 3.28, 16.96], [-4.64, 4.92, 16.96], [-2.32, 0.0, 16.96], [-4.64, 0.0, 19.28], [-2.32, 1.64, 19.28], [-4.64, 3.28, 19.28], [-2.32, 3.28, 21.6], [-4.64, 4.92, 21.6], [-2.32, 6.57, 21.6], [-4.64, 0.0, 23.92], [-2.32, 1.64, 23.92], [-4.64, 3.28, 23.92], [-2.33, 3.33, 26.15], [-4.68, 5.01, 26.35], [-2.35, 6.55, 26.2], [-4.72, 0.01, 28.81], [-2.36, 1.64, 28.26], [-4.46, 3.3, 28.59], [-11.6, 3.27, 7.68], [-13.93, 4.96, 7.87], [-11.61, 6.56, 7.58], [-13.93, 0.02, 10.0], [-11.61, 1.68, 9.98], [-0.0, 3.27, 10.01], [-11.61, 3.28, 12.32], [0.0, 4.92, 12.32], [-11.61, 0.0, 12.32], [0.0, 6.57, 14.64], [-11.61, 1.64, 14.64], [0.0, 3.28, 14.64], [-11.61, 3.28, 16.96], [0.0, 4.92, 16.96], [-11.61, 0.0, 16.96], [0.0, 0.0, 19.28], [-11.61, 1.64, 19.28], [0.0, 3.28, 19.28], [-11.61, 3.28, 21.6], [0.0, 4.92, 21.6], [-11.61, 6.57, 21.6], [0.0, 0.0, 23.92], [-11.61, 1.64, 23.92], [0.0, 3.28, 23.92], [-11.61, 3.26, 26.24], [-13.88, 4.96, 26.17], [-11.59, 6.54, 26.35], [-0.15, 6.38, 28.57], [-11.64, 1.46, 28.69], [-0.06, 3.23, 28.37], [-0.51, 6.15, 47.86], [-13.61, 1.44, 48.45], [-1.37, 2.13, 47.2], [-10.67, 0.07, 46.91], [-12.58, 1.27, 46.49], [-2.78, 1.21, 45.76], [-13.88, 4.6, 45.16], [-13.4, 0.18, 44.63], [-1.34, 1.32, 43.97], [-10.16, 5.68, 43.42], [-12.04, 0.25, 42.79], [-2.28, 0.22, 42.19], [-13.44, 3.51, 41.62], [-12.96, 5.66, 41.03], [-0.88, 0.23, 40.42], [-0.42, 2.38, 39.88], [-11.57, 5.72, 39.22], [-1.82, 5.71, 38.66], [-12.99, 2.47, 38.03], [-12.51, 4.63, 37.44], [-0.46, 5.73, 36.86], [-13.91, 1.32, 36.28], [-1.83, 2.43, 35.66], [-10.65, 0.26, 35.1], [-12.58, 1.33, 34.39], [-2.79, 1.27, 33.97], [-0.03, 4.51, 33.21], [-13.49, 0.11, 32.62], [-1.49, 1.22, 32.14], [-10.08, 5.84, 31.58], [-11.92, 0.41, 30.97], [-2.32, 6.51, 30.38], [-5.15, 3.96, 47.86], [-4.33, 5.82, 48.45], [-6.01, 6.51, 47.2], [-1.38, 4.44, 46.91], [-3.3, 5.65, 46.49], [-7.42, 5.59, 45.76], [-4.59, 2.41, 45.16], [-4.11, 4.55, 44.63], [-5.99, 5.7, 43.97], [-0.88, 3.49, 43.42], [-2.76, 4.63, 42.79], [-6.92, 4.6, 42.19], [-4.16, 1.32, 41.62], [-3.68, 3.47, 41.03], [-5.52, 4.6, 40.42], [-5.06, 0.19, 39.88], [-2.28, 3.54, 39.22], [-6.46, 3.53, 38.66], [-3.7, 0.29, 38.03], [-3.22, 2.45, 37.44], [-5.1, 3.55, 36.86], [-4.62, 5.69, 36.28], [-6.45, 0.3, 35.71], [-1.34, 4.57, 35.12], [-3.23, 5.66, 34.48], [-7.41, 5.82, 33.98], [-4.62, 2.49, 33.32], [-4.28, 4.68, 32.72], [-6.06, 5.99, 32.21], [-1.18, 3.34, 31.6], [-3.05, 4.31, 30.86], [-6.93, 5.14, 30.33], [-9.79, 1.77, 47.86], [-8.97, 3.63, 48.45], [-10.65, 4.32, 47.2], [-6.03, 2.25, 46.91], [-7.94, 3.46, 46.49], [-12.06, 3.4, 45.76], [-9.23, 0.22, 45.16], [-8.76, 2.36, 44.63], [-10.63, 3.51, 43.97], [-5.52, 1.3, 43.42], [-7.4, 2.44, 42.79], [-11.56, 2.41, 42.19], [-8.8, 5.7, 41.62], [-8.32, 1.28, 41.03], [-10.17, 2.42, 40.42], [-9.71, 4.57, 39.88], [-6.93, 1.35, 39.22], [-11.1, 1.34, 38.66], [-8.35, 4.66, 38.03], [-7.87, 0.26, 37.44], [-9.74, 1.36, 36.86], [-9.27, 3.5, 36.28], [-11.11, 4.65, 35.66], [-6.02, 2.44, 35.13], [-7.88, 3.6, 34.45], [-11.96, 3.54, 33.89], [-9.19, 0.52, 33.31], [-8.58, 2.59, 32.51], [-10.5, 3.67, 32.13], [-5.45, 1.46, 31.46], [-7.2, 2.83, 30.64], [-11.93, 2.63, 30.8]], "largest_force_eV_per_A": 0.03}, "run_times": ["structure search with the learned potential PET-MAD and D3 (186 atoms): 275 s on 16 vCPUs (AMD EPYC).", "r²SCAN+rVV10 potentials and edges of a bulk crystal in our DFT code, 2 runs (3 to 8 atoms): 6 s each on 16 vCPUs (AMD EPYC).", "HSE06 band edges of a bulk crystal in our DFT code, 2 runs (3 to 8 atoms): 9 to 15 s each on 16 vCPUs (AMD EPYC).", "r²SCAN+rVV10 relaxation of a slab in our DFT code, 5 runs (90 to 186 atoms): 128 to 3,161 s each on 16 vCPUs (Intel Xeon).", "r²SCAN+rVV10 single point of a slab in our DFT code, 5 runs (90 to 186 atoms): 66 to 1,549 s each on 16 vCPUs (Intel Xeon)."]}